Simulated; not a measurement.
{"formula": "Fr5Sb2Br12", "space_group": "C2/m", "property": "magnetic ground state among collinear orders", "method": {"name": "r²SCAN+rVV10", "program": "dft", "known_error": "On oxides and halides that come out as metals without a U in our tests, it told rightly whether a magnet has a net moment or is an antiferromagnet in 25 of 44, and gave moments to 32 of 38 that have no magnetic order."}, "notes": ["The moments are spins alone, and a site's is that within a sphere whose radius is about 0.4 of its atom's shortest bond.", "A label such as Br1 counts that element's sites, in the structure's order.", "The values with spin–orbit coupling rest on a further run, with no atom moved and the spins started along c. All the others leave it out.", "Nearly all the compounds of Fr from which the hull is built are copies of like elements' compounds, so a missing competing phase is likelier than usual.", "Without a U, r²SCAN+rVV10 can turn an insulating oxide or halide with moments into a metal.", "r²SCAN+rVV10 can give a metal moments that are too large, or that the real one lacks, and can choose the wrong order."], "caution": "Some of these results are doubtful; see the notes after them.", "structure": {"cell": {"a": 22.246, "b": 7.772, "c": 10.863, "beta": 91.24}, "sites": [["Fr", "2a", 0, 0, 0], ["Fr", "4i", 0.3277, 0, 0.9921], ["Fr", "4i", 0.332, 0, 0.5133], ["Sb", "4i", 0.1606, 0, 0.2502], ["Br", "4i", 0.1623, 0, 0.9899], ["Br", "4i", 0.1602, 0, 0.4982], ["Br", "8j", 0.0757, 0.2598, 0.2396], ["Br", "8j", 0.2492, 0.256, 0.7477]], "relaxed_in": "r²SCAN+rVV10", "starting_structure": "a guess, made by putting other elements into another crystal's structure, with its cell estimated from like compounds, by learned potentials and a fit to DFT's volumes"}, "values": {"magnetic_order": "ferromagnetic", "kind_of_order_is_decided_in_this_method": false, "net_moment_μB_per_formula_unit": 0.96, "magnetisation_T": 0.012, "site_moments_μB": {"Sb": 0.07, "Br1": 0.06, "Br2": 0.05, "Br3": 0.05, "Br4": 0.05}, "spin_polarisation_at_fermi_level_percent": -38, "with_spin_orbit": {"net_spin_moment_μB_per_formula_unit": 0.93}, "without_it_on_the_same_k_points": {"net_spin_moment_μB_per_formula_unit": 0.95}, "list_of_orders": [{"order": "parallel spins", "energy_meV_per_magnetic_atom": 0}, {"order": "no moments", "energy_meV_per_magnetic_atom": 1.1}]}, "ground_state": {"method": "r²SCAN+rVV10", "program": "dft", "energy_above_hull_meV_per_atom": 81}, "notes_on_the_results": {"notes": ["A first run with spin–orbit coupling lost most or all of the spin moments, or their order. So the values with the coupling are from a repeat from larger moments, which ended with a slightly lower free energy. The two states lie too close for this k-mesh and smearing to rank, so the coupling may yet remove the moments.", "By their coarse meshes of k-points, the list's energies can be several meV off.", "The polarisation is averaged over about 0.1 eV, and is negative since it favours the minority spin.", "The magnetic order is undecided, since the lowest states are too close to rank with confidence. One of them has no moments, and the values are for another.", "No state is clearly lower than this one, of those found from seven collinear starts. The list's distances and energies, per Sb or Br atom, are from rougher runs with fewer k-points, on the structure relaxed from parallel spins. With the two compared states relaxed and with the full k-points, the best other state lies 0.6 meV per Sb or Br atom higher. One rougher run, whose opposed spins are slight within the atomic spheres, ended level with parallel spins, and isn't counted among the other states.", "The majority spin has a gap of 3.00 eV, with the Fermi level within 0.05 eV of its lower edge.", "By the formula's charges, its Sb has a partly filled s shell, so in the real crystal those ions may split into two valences, and have no moments. In our tests the lowest forms of BaBiO₃, SrBiO₃ and BiO₂ had two Bi sites and no moments."]}}